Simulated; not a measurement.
{"formula": "Sr2Pt7O18", "space_group": "P-1", "property": "magnetic ground state among collinear orders", "method": {"name": "r²SCAN", "program": "dft", "known_error": "On oxides and halides that come out as metals without a U in our tests, it told rightly whether a magnet has a net moment or is an antiferromagnet in 25 of 44, and gave moments to 32 of 38 that have no magnetic order. Its competing phases and elements may have used one too. Put on one zero, their energies agreed within 0.13 meV per atom in nine of ten, but about one magnetic run in fifty ended in another state."}, "notes": ["The moments are spins alone, and a site's is that within a sphere whose radius is about 0.4 of its atom's shortest bond.", "A label such as Pt1 counts that element's sites, in the structure's order.", "The values with spin–orbit coupling rest on a further run, with no atom moved and the spins started along c. All the others leave it out.", "Without a U, r²SCAN can turn an insulating oxide or halide with moments into a metal.", "r²SCAN can give a metal moments that are too large, or that the real one lacks, and can choose the wrong order."], "caution": "Some of these results are doubtful; see the notes after them.", "values": {"magnetic_order": "ferromagnetic", "kind_of_order_is_decided_in_this_method": false, "net_moment_μB_per_formula_unit": 4.0, "magnetisation_T": 0.15, "site_moments_μB": {"Pt1": 0.25, "Pt2": 0.19, "Pt3": 0.2, "Pt4": 0.08, "O1": 0.18, "O2": 0.04, "O3": 0.05, "O4": 0.45, "O5": 0.08, "O7": 0.03, "O8": 0.06, "O9": 0.25}, "spin_polarisation_at_fermi_level_percent": -87, "whole_band_gap_of_the_insulating_spin_eV": 1.5, "with_spin_orbit": {"sizes_of_spin_moments_μB": {"Pt": {"from": 0.08, "to": 0.21}, "O": {"from": 0.01, "to": 0.41}}, "net_spin_moment_μB_per_formula_unit": 3.61}, "without_it_on_the_same_k_points": {"sizes_of_spin_moments_μB": {"Pt": {"from": 0.08, "to": 0.25}, "O": {"from": 0.02, "to": 0.45}}, "net_spin_moment_μB_per_formula_unit": 4.0}, "list_of_orders": [{"order": "parallel spins", "energy_meV_per_magnetic_atom": 0}, {"order": "spins opposed in none of the Pt1–Pt3 pairs at 3.09 Å, none of the Pt2–Pt3 pairs at 3.45 Å, all of the Pt2–Pt2 pairs at 5.28 Å and none of the Pt1–Pt2 pairs at 5.44 Å (0.2 μB on only 4/5 of the Pt)", "energy_meV_per_magnetic_atom": 2.8}, {"order": "spins opposed in all of the Pt1–Pt3 pairs at 3.09 Å (0.2 μB on only 3/5 of the Pt)", "energy_meV_per_magnetic_atom": 3.2}]}, "structure": {"cell": {"a": 6.687, "b": 7.058, "c": 7.437, "alpha": 92.02, "beta": 96.83, "gamma": 114.25}, "sites": [["Sr", "2i", 0.3195, 0.6908, 0.1138], ["Pt", "1a", 0, 0, 0], ["Pt", "2i", 0.1764, 0.3808, 0.7002], ["Pt", "2i", 0.1939, 0.8755, 0.683], ["Pt", "2i", 0.3987, 0.2857, 0.3855], ["O", "2i", 0.0771, 0.2828, 0.9318], ["O", "2i", 0.0892, 0.6008, 0.7824], ["O", "2i", 0.0916, 0.104, 0.2645], ["O", "2i", 0.1215, 0.7765, 0.426], ["O", "2i", 0.2831, 1.0013, 0.9386], ["O", "2i", 0.3057, 0.1782, 0.6253], ["O", "2i", 0.3065, 0.5109, 0.4765], ["O", "2i", 0.4829, 0.5599, 0.8236], ["O", "2i", 0.496, 0.0716, 0.3201]], "relaxed_in": "r²SCAN", "starting_structure": "a guess, made by putting other elements into another crystal's structure, and relaxing or resizing it with learned potentials"}, "ground_state": {"method": "r²SCAN", "program": "dft", "energy_above_hull_meV_per_atom": 0}, "notes_on_the_results": {"notes": ["By their coarse meshes of k-points, the list's energies can be several meV off.", "The polarisation is averaged over about 0.1 eV, and is negative since it favours the minority spin.", "The magnetic order is undecided, since the lowest states are too close to rank with confidence. One of them has opposed spins and no net moment, and the values are for another.", "This is the lowest state found from 12 collinear starts. The list's distances and energies, per magnetic atom, are from rougher runs with fewer k-points, on the structure relaxed from parallel spins. With the two compared states relaxed and with the full k-points, the best other state (spins opposed in all of the Pt1–Pt3 pairs at 3.09 Å, all of Pt2–Pt3 at 3.45 Å and none of Pt1–Pt2 at 5.44 Å) lies 2.7 meV per magnetic atom higher. The list leaves out further states, from +3.2 up. The atoms that count as magnetic here are 5/7 of the Pt.", "It is a half-metal, with its gap in the majority spin. The polarisation's average reaches an edge of that gap, so the polarisation isn't a half-metal's 100% in the other spin, and the crystal may only be near one.", "Spin–orbit coupling takes the ground state's density of states at the Fermi level from 0.18 to 0.26 per eV per atom."]}}